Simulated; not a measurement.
{"series": "Adsorption of N on rutile TiO₂(110)", "what_changes": "how the surface is ended", "about": "These values are gathered from the members' own records, and the series may have further members that aren't given here. A pair of members is compared in the methods that have both. The methods disagree on it if two put it in opposite orders, each by more than any stated margin, and it's otherwise too close to tell if one is within that margin. Signs are counted likewise. A percentage is null where the mean size is within the margin. Agreement between methods doesn't show that they're right.", "quantities": [{"quantity": "adsorption energy, in eV", "methods_and_checks": ["Plane-wave PAW DFT, with one adsorbate in a periodic slab's cell. A learned potential proposed the poses, r²SCAN+rVV10 relaxed the best, and the other functionals took its lowest structure, which they relaxed again on metals and left as it was elsewhere, so another form may be lower in them. Each value is for the lowest structure found in which the adsorbate stays whole, counted from the clean slab and the free adsorbate, and is negative for binding. A member that reacted in every start, or in effect in its lowest structure, is missing. Reactions weren't searched for and no barrier was calculated, so a member with no remark on a lower product may be only metastable too. Members can also differ in their cell, as each one's coverage shows, and unlike surfaces in their slab's thickness and in how fully they're ended."], "members": [{"member": "bare rutile TiO₂(110)", "note": "0.9 per nm²; N bonded to the surface's Ti at 2.10 Å; the search also met a lower product of a reaction, at -1.34 eV in r²SCAN+rVV10; its class is unchecked against measurements", "r²SCAN+rVV10": -1.2, "rev-vdW-DF2": -1.52, "RPBE-D3": -1.17, "HSE06-D3": -1.18, "ωB97M-V": -0.93}, {"member": "chlorinated rutile TiO₂(110), with 2.6 terminal Cl and 2.6 bridging Cl per nm²", "note": "0.9 per nm²; N bonded to the surface's Ti at 1.87 Å, with 1 Ti–O bond of the slab opened, reaching below the outermost atoms; the search also met a lower product of a reaction, at -1.81 eV in r²SCAN+rVV10; its class is unchecked against measurements", "r²SCAN+rVV10": -1.39, "rev-vdW-DF2": -1.86, "RPBE-D3": -1.63, "HSE06-D3": -1.42, "ωB97M-V": -1.09}, {"member": "fluorinated rutile TiO₂(110), with 5.2 terminal F and 5.2 bridging F per nm²", "note": "0.9 per nm²; N bonded to the surface's Ti at 1.95 Å; counted from a metastable form of the clean slab; its class is unchecked against measurements", "r²SCAN+rVV10": -0.33, "rev-vdW-DF2": -0.58, "RPBE-D3": -0.3, "HSE06-D3": -0.38, "ωB97M-V": -0.18}], "agreement": {"margin": 0.05, "all methods": {"on_each_member's_sign": {"agree": 3, "disagree": 0}, "on_each_pair's_order": {"agree": 3, "disagree": 0}}, "rev-vdW-DF2 against r²SCAN+rVV10": {"on_each_member's_sign": {"agree": 3, "disagree": 0}, "on_each_pair's_order": {"agree": 3, "disagree": 0}, "mean_difference": -0.347, "mean_absolute_difference_as_percent_of_the_mean_size": 35.6, "mean_absolute_difference_in_changes_between_members_as_percent_of_their_mean_size": 20.8}, "RPBE-D3 against r²SCAN+rVV10": {"on_each_member's_sign": {"agree": 3, "disagree": 0}, "on_each_pair's_order": {"agree": 3, "disagree": 0}, "mean_difference": -0.06, "mean_absolute_difference_as_percent_of_the_mean_size": 10.3, "mean_absolute_difference_in_changes_between_members_as_percent_of_their_mean_size": 25.5}, "HSE06-D3 against r²SCAN+rVV10": {"on_each_member's_sign": {"agree": 3, "disagree": 0}, "on_each_pair's_order": {"agree": 3, "disagree": 0}, "mean_difference": -0.02, "mean_absolute_difference_as_percent_of_the_mean_size": 3.4, "mean_absolute_difference_in_changes_between_members_as_percent_of_their_mean_size": 6.6}, "ωB97M-V against r²SCAN+rVV10": {"on_each_member's_sign": {"agree": 3, "disagree": 0}, "on_each_pair's_order": {"agree": 3, "disagree": 0}, "mean_difference": 0.24, "mean_absolute_difference_as_percent_of_the_mean_size": 24.7, "mean_absolute_difference_in_changes_between_members_as_percent_of_their_mean_size": 14.2}}}]}